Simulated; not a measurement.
{"title": "Diffusion of Au through ordered Ti₂CN, as an interstitial", "series": ["Au in conducting nitrides, between the sites", "Guests in ordered Ti₂CN, between the sites"], "method": "Plane-wave PAW DFT in our DFT code, in a neutral periodic cell of the ideal crystal, of fixed size, at 0 K, with no zero-point energy or spin–orbit coupling. The learned potential PET-OMat-S 1.0 proposed starting structures, and gives none of the values. r²SCAN relaxed them with quicker settings: a 2×2×2 k-mesh, a smearing of 0.2 eV, coarser grids, larger cores for a host's late metals, and plane waves that fade out around 390 eV. r²SCAN's energies are single points at those structures, on a 6×6×6 mesh (interpolated from a coarser one) with that cutoff at 510 eV and a search for lower electronic and magnetic states, and are extrapolated from a smearing of 0.1 eV to none. PBEsol, RPBE and optB86b-vdW gave single points on the coarse mesh, with spin only where r²SCAN has moments and with those structures stretched to each one's own lattice, and take r²SCAN's correction for the mesh.", "search": "The potential found 31 forms and tried 142 paths between them. r²SCAN then made 43 relaxations, screened the saddles that could matter by single points, and made 23 climbing-image elastic bands, from bent starts. No saddle's vibrations were calculated. The search lets the guest push out a host atom that stays near, but adds no other defect to the ideal crystal. This is diffusion through the perfect lattice, while in a real film grain boundaries are often much faster.", "definitions": "The migration barrier is the highest saddle of the lowest path found on which the guest can travel without end, over the defect's lowest form. The highest saddle over the guest's own element is the solution energy plus the barrier. The guest comes from face-centred cubic Au. The host's formation energy takes its carbon from diamond. A relaxation volume is by how much the defect would swell the crystal at a fixed shape (which the bulk modulus also assumes), and directions are on the conventional cell's three axes.", "known_errors": "Interstitials' barriers in compounds haven't been checked against measurements. In tests, a final mesh 1.6 times as dense moved 9 barriers by 0.01 eV on average (0.4% of their size, and 0.03 eV at most), and 21 vacancies' formation energies by 0.03 eV on average (1.4% of their size, and 0.13 eV at most). Cells of twice the size moved 14 barriers by 0.09 eV on average (3.0% of their size, and 0.39 eV at most), and 12 vacancies' formation energies by 0.07 eV on average (2.3% of their size, and 0.29 eV at most). VASP in our DFT code's place moved 7 barriers by 0.01 eV on average (0.3% of their size, and 0.02 eV at most), and 4 vacancies' formation energies by 0.01 eV on average (0.3% of their size, and 0.02 eV at most). The search can miss a lower path or form. Of 53 routes that a test searched again, twice as hard and with other potentials, 4 ended with a saddle or a resting form over 0.1 eV lower, and 2 with one that much higher, by up to 23% of the barrier. ", "host": {"name": "ordered Ti₂CN", "structure": "rock salt with C and N in the γ-LiFeO₂ order, as a model of the random alloy", "space_group": "I4_1/amd (141)", "r²SCAN lattice constants, Å": [4.272, 4.272, 8.582], "r²SCAN bulk modulus, GPa": 280, "supercell": "128 sites, at least 12.08 Å from their images", "formation energy, eV per atom": {"r²SCAN": -1.54, "PBEsol": -1.47, "RPBE": -1.24, "optB86b-vdW": -1.49}, "r²SCAN mean Bader charges, e": {"Ti": 1.83, "C": -1.9, "N": -1.76}}, "values": {"migration barrier, eV": {"r²SCAN": 2.36, "PBEsol": 2.41, "RPBE": 2.3, "optB86b-vdW": 2.44}, "solution energy, eV": {"r²SCAN": 10.48, "PBEsol": 10.23, "RPBE": 9.75, "optB86b-vdW": 10.1}, "highest saddle over the guest's own element, eV": {"r²SCAN": 12.85, "PBEsol": 12.65, "RPBE": 12.05, "optB86b-vdW": 12.54}, "directions": "That barrier is for travel along [1 0 0] or any equivalent.", "migration barrier in all three dimensions, eV": {"r²SCAN": 2.38, "PBEsol": 2.5, "RPBE": 2.38, "optB86b-vdW": 2.52}, "with the guest never resting on a host atom's site": {"lowest such form over the lowest of all, eV": {"r²SCAN": 1.65, "PBEsol": 1.89, "RPBE": 1.69, "optB86b-vdW": 1.91}, "migration barrier from that form, eV": {"r²SCAN": 0.72, "PBEsol": 0.61, "RPBE": 0.69, "optB86b-vdW": 0.61}}, "agreement": "r²SCAN, PBEsol, RPBE and optB86b-vdW put the migration barrier from 2.30 to 2.44 eV, a spread of 6% of r²SCAN's value."}, "rates": {"about": "Each is log₁₀ of a rate in s⁻¹, as ν exp(−E/kT) with that functional's energy. ν is 2 THz, the frequency in a sine-shaped well of the limiting hop's r²SCAN height, length and mass. That leaves out the entropy and the number of equivalent hops, which can add two or more decades, and an error of 0.1 eV is 0.75 decades at 400 °C.", "one interstitial's passages over the highest saddle": {"100 °C": {"r²SCAN": -19.6, "PBEsol": -20.3, "RPBE": -18.8, "optB86b-vdW": -20.7}, "400 °C": {"r²SCAN": -5.4, "PBEsol": -5.8, "RPBE": -4.9, "optB86b-vdW": -6.0}, "800 °C": {"r²SCAN": 1.2, "PBEsol": 1.0, "RPBE": 1.5, "optB86b-vdW": 0.8}}}, "the lowest form, in r²SCAN": {"form": "The guest is on a site of C, 0.13 Å from its centre. Empty or shared site: C (2.9 Å from the guest). An atom of C (2.3 Å from the guest) lies off the sites, 1.29 Å from an atom of C. An atom of C (3.3 Å from the guest) lies off the sites, 1.29 Å from an atom of C.", "guest's nearest atoms' distances, Å": {"C": [2.31], "Ti": [2.4, 2.4, 2.43, 2.44, 2.44, 2.5], "N": [2.99, 2.99]}, "guest's Bader charge, e": -0.87, "guest's Bader volume, Å³": 17.9, "guest's moment, μB": 0.0, "relaxation volume, Å³": 27.1, "atoms around the guest (x y z from it, Å)": "C 1.90 0.00 -1.32; Ti -0.09 -2.39 0.13; Ti -0.09 2.39 0.13; Ti -0.15 0.00 -2.43; Ti -2.44 0.00 0.07; Ti 2.39 0.00 0.49; Ti -0.11 0.00 2.50; N -0.09 2.14 -2.09; N -0.09 -2.14 -2.09; N 2.07 2.19 0.17; N 2.07 -2.19 0.17; C -2.23 0.00 -2.07; N -2.23 2.15 0.08; N -2.23 -2.15 0.08; C -0.09 2.15 2.25; C -0.09 -2.15 2.25; N 2.04 0.00 2.41; N -2.24 0.00 2.24; C 2.00 0.00 -2.60"}, "the highest saddle, in r²SCAN": {"on a hop in which": "the guest moves 2.11 Å", "guest's nearest atoms' distances, Å": {"N": [1.93], "C": [1.95, 2.49, 2.49], "Ti": [2.19, 2.29]}, "guest's Bader charge, e": -0.08, "guest's Bader volume, Å³": 14.4, "guest's moment, μB": 0.0, "relaxation volume, Å³": 29.2, "atoms around the guest (x y z from it, Å)": "N 0.00 -1.55 -1.15; C 0.00 1.09 1.62; Ti 0.00 1.62 -1.48; Ti 0.00 -1.48 1.74; C -2.09 1.01 -0.91; C 2.09 1.01 -0.91; Ti -2.16 -1.25 -0.92; Ti 2.16 -1.25 -0.92; Ti -2.12 0.98 1.35; Ti 2.12 0.98 1.35; N -2.12 -1.25 1.40; N 2.12 -1.25 1.40; N 0.00 0.92 -3.21; Ti 0.00 -1.26 -3.10; N 0.00 3.34 -0.80; Ti 0.00 3.15 1.40"}, "path": {"about": "Energies here are r²SCAN's with the quicker settings, over form A, which is the lowest with the final ones. These hops can be repeated without end, and each round advances the guest by 2.14 Å along [1 0 0] on average.", "forms": {"A": {"energy, eV": 0.0, "form": "The guest is on a site of C, 0.13 Å from its centre. Empty or shared site: C (2.9 Å from the guest). An atom of C (2.3 Å from the guest) lies off the sites, 1.29 Å from an atom of C. An atom of C (3.3 Å from the guest) lies off the sites, 1.29 Å from an atom of C."}, "B": {"energy, eV": 1.77, "form": "The guest lies off the sites, 1.8 Å from the nearest."}}, "hops": [{"from": "B", "to": "B", "in which": "the guest moves 2.11 Å", "top, eV": 2.48}]}, "run_times": ["r²SCAN relaxation of the perfect supercell, in our DFT code (128 atoms): 63 s on 16 vCPUs (AMD EPYC).", "r²SCAN single points at the full cutoff, on the fine mesh with a search for lower electronic states, and on the coarse mesh, in our DFT code, 2 runs (128 to 129 atoms): 909 to 1,940 s each on 16 vCPUs (AMD EPYC, Intel Xeon).", "single points in PBEsol, RPBE, optB86b-vdW, in our DFT code, 2 runs (128 to 129 atoms): 143 to 763 s each on 8 vCPUs (AMD EPYC, AMD EPYC 9755).", "relaxations of a reference crystal or molecule in each functional, in our DFT code, 10 runs (1 to 8 atoms): 5 to 119 s each on 8 vCPUs (AMD EPYC, Intel Xeon).", "a search for forms and paths with the learned potential PET-OMat-S 1.0, which only proposes structures (129 atoms): 2,987 s on 8 vCPUs (AMD EPYC).", "a stretch of the search for the lowest path, which is many r²SCAN relaxations and elastic bands, in our DFT code, 8 runs (129 atoms): 5 to 3,267 s each on 16 vCPUs (Intel Xeon).", "r²SCAN single points at the full cutoff, on the fine mesh with a search for lower electronic states, and on the coarse mesh, in our DFT code, 3 runs (129 atoms): 409 to 922 s each on 32 vCPUs (AMD EPYC, AMD EPYC 9755, Intel Xeon)."]}